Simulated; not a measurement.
{"property": "segregation of a dopant, solute or vacancy to a planar fault", "host": "W", "host_structure": "bcc", "fault": "top of the slip by 1/2[1 1 -1] on (1 1 2)", "guest": "In on a site of W", "series": ["Guests on sites of W at the top of the slip by 1/2[1 1 -1] on (1 1 2) in bcc W"], "definition": "A segregation energy is that of the cell with the guest at a site, less that with it at the reference, 11.1 Å from the fault's middle. A negative one means that the fault binds the guest. The crystal has slipped by 0.43 of the vector, where its energy is highest, so a negative one lowers the barrier to slip.", "method": "r²SCAN, with plane waves and PAW, in a fixed periodic cell of 102 sites, in which the faults lie 22 Å apart and the guest 9.0 Å from its images. The learned potential PET-MAD, which knows no charge, relaxed 15 starts, with the guest or its neighbours pushed off each site. r²SCAN relaxed every atom, from each ideal site, keeping each start's symmetry, with each atomic plane's centre held sideways. The plane waves faded out smoothly about a cutoff of 360 eV, with Gaussian smearing of 0.2 eV, and energies are taken to zero width. It was relaxed on 4×4×1 k-points, and its energy is on 7×7×2. The DFT code's search for lower electronic states ran on each final structure, on the coarser mesh, and included magnetic ones. PBEsol and RPBE repeated the main sites as single points on r²SCAN's structures, at 330 and 330 eV. The structures were scaled by 0.995 for PBEsol and 1.009 for RPBE, which brings the pure host to that functional's own volume. There is no spin–orbit coupling, and no vibration or temperature. Neighbours are listed out to 3.35 Å, or to 1.22 times the nearest one's distance if that is more.", "known_errors": "These segregation energies haven't been checked against measurements. Wider or longer cells, or denser k-meshes, moved the energies of ten substitutional solutes in nonmagnetic elemental metals by 0.005 eV (5%) on average, and at most by 0.02. Larger cells weren't tried in compounds. A search with three times the starts and no symmetry changed one of 13 cases drawn at random, none of them an interstitial, by over 0.01 eV. That was Ni in TiN, by 0.06, which can leave its site in several directions. A metal's expansion is an estimate, corrected by the finer mesh's stress and a guessed stiffness, and can differ by 0.05 Å from its relaxed structure's.", "segregation_energy_on_the_site_nearest_the_fault's_middle_eV": {"r2SCAN": -1.008, "PBEsol": -0.967, "RPBE": -0.938}, "agreement": "The methods agree on the sign. They span 0.07, or 7% of their mean size.", "sites": [{"height_ang": -0.75, "segregation_energy_eV": {"r2SCAN": -1.008, "PBEsol": -0.967, "RPBE": -0.938}, "r2SCAN": {"without_the_guest": {"neighbours_ang": "2 W at 2.713, 5 W at 2.743, 1 W at 2.869, 3 W at 3.168", "bader_charge_e": -0.03}, "neighbours_ang": "2 W at 2.750, 3 W at 2.786, 1 W at 2.864, 1 W at 2.905, 1 W at 2.910, 2 W at 3.142, 1 W at 3.167", "move_off_the_site_ang": 0.01, "bader_charge_e": 0.01, "segregation_on_the_coarser_mesh_eV": -1.035}}, {"height_ang": -2.04, "segregation_energy_eV": {"r2SCAN": -0.435, "PBEsol": -0.392, "RPBE": -0.385}, "r2SCAN": {"without_the_guest": {"neighbours_ang": "1 W at 2.736, 4 W at 2.743, 2 W at 2.747, 1 W at 2.869, 1 W at 3.162, 4 W at 3.169", "bader_charge_e": 0.03}, "neighbours_ang": "2 W at 2.809, 4 W at 2.822, 1 W at 2.839, 1 W at 2.855, 2 W at 3.125, 3 W at 3.196", "move_off_the_site_ang": 0.07, "bader_charge_e": 0.05, "segregation_on_the_coarser_mesh_eV": -0.462}}, {"height_ang": -3.34, "segregation_energy_eV": {"r2SCAN": 0.138}, "r2SCAN": {"without_the_guest": {"neighbours_ang": "1 W at 2.732, 2 W at 2.738, 5 W at 2.745, 1 W at 3.158, 2 W at 3.163, 3 W at 3.170", "bader_charge_e": 0.01}, "neighbours_ang": "1 W at 2.794, 3 W at 2.804, 3 W at 2.811, 1 W at 2.815, 1 W at 3.140, 4 W at 3.151, 1 W at 3.156", "move_off_the_site_ang": 0.01, "bader_charge_e": 0.09, "segregation_on_the_coarser_mesh_eV": 0.101}}, {"height_ang": -9.8, "segregation_energy_eV": {"r2SCAN": 0.025}, "r2SCAN": {"without_the_guest": {"neighbours_ang": "8 W at 2.744, 6 W at 3.169", "bader_charge_e": 0.0}, "neighbours_ang": "8 W at 2.809, 6 W at 3.155", "move_off_the_site_ang": 0.0, "bader_charge_e": 0.1, "segregation_on_the_coarser_mesh_eV": 0.006}}, {"height_ang": -11.09, "role": "the reference", "stands_at_eV": 0.0, "r2SCAN": {"without_the_guest": {"neighbours_ang": "8 W at 2.744, 6 W at 3.169", "bader_charge_e": 0.0}, "neighbours_ang": "8 W at 2.809, 6 W at 3.155", "move_off_the_site_ang": 0.0, "bader_charge_e": 0.09}}], "relaxation_volume_at_the_reference_from_the_cell's_pressure_r2SCAN_ang3": 3.4, "clean_fault_r2SCAN": {"energy_mJ_per_m2": 2019, "expansion_along_the_normal_ang": 0.19, "volume_for_each_site_ang3": 16.05}, "perfect_crystal_r2SCAN": {"space_group": "Im-3m (229)", "unstrained_cell_to_which_the_indices_refer": {"a_ang": 3.169, "b_ang": 3.169, "c_ang": 3.169, "alpha": 90.0, "beta": 90.0, "gamma": 90.0}, "bulk_modulus_at_fixed_shape_and_sites_GPa": 319}, "structures_r2SCAN": {"about": "The atoms are those nearest the guest, in Å from it, with z along the fault's normal.", "cell_ang": [[0.0, -8.963, 0.0], [8.233, 4.482, 0.0], [0.65, -2.241, 22.181]], "at_a_height_of_-0.75_ang": ["In 0.000 0.000 0.000", "W -0.296 2.283 1.502", "W -0.296 -2.286 1.501", "W 0.923 -0.001 -2.628", "W -0.930 2.281 -1.301", "W -0.931 -2.281 -1.302", "W 0.640 -0.001 2.792", "W 2.905 -0.002 -0.026", "W -2.910 0.000 -0.015", "W 1.819 -2.215 -1.284", "W 1.824 2.214 -1.284", "W -1.835 0.000 -2.581", "W -2.113 -0.001 2.805", "W 2.479 2.270 1.510", "W 2.483 -2.269 1.510", "W -3.002 -2.246 1.501", "W -3.008 2.247 1.500", "W 3.373 0.000 2.764", "W -0.002 4.480 -0.044", "W -3.659 2.232 -1.306", "W -3.660 -2.232 -1.307", "W -0.008 2.244 -3.887", "W -0.009 -2.243 -3.887", "W 3.668 -0.001 -2.610", "W -1.188 2.245 4.088", "W -1.188 -2.245 4.089", "W 1.558 2.244 4.090", "W 1.559 -2.244 4.089"], "at_the_reference": ["In 0.000 0.000 0.000", "W 0.925 2.296 1.325", "W -0.925 -2.296 -1.325", "W 0.926 -2.297 1.325", "W 0.928 0.000 -2.652", "W -0.928 0.000 2.652", "W -0.926 2.297 -1.325", "W 2.810 0.000 0.001", "W -2.810 0.000 -0.001", "W 1.830 -2.223 -1.288", "W -1.830 2.223 1.288", "W 1.831 2.222 -1.288", "W -1.831 -2.222 1.288", "W 1.823 0.000 2.577", "W -1.823 0.000 -2.577", "W 3.649 2.241 1.305", "W -3.649 -2.241 -1.305", "W 3.649 -2.241 1.305", "W -3.649 2.241 -1.305", "W 0.000 4.482 0.000", "W -3.665 0.000 2.597", "W 3.665 0.000 -2.597", "W -0.001 -2.249 -3.894", "W 0.001 2.249 3.894", "W 0.000 2.249 -3.894", "W 0.000 -2.249 3.894"]}, "run_times": ["r²SCAN relaxation of the perfect crystal, in the DFT code (1 atoms): 11 s on 8 vCPUs (AMD EPYC).", "r²SCAN single points of the perfect crystal, in the DFT code (17 atoms): 306 s on 8 vCPUs (AMD EPYC).", "r²SCAN relaxations and single points along a slip, in the DFT code, 2 runs (17 atoms): 165 to 1,400 s each on 16 vCPUs (AMD EPYC).", "a search of a guest's sites and forms on the learned potential PET-MAD (102 atoms): 27 s on 16 vCPUs (Intel Xeon).", "r²SCAN runs of the wide cell without a guest, in the DFT code, 2 runs (102 atoms): 216 to 457 s each on 16 vCPUs (AMD EPYC, AMD EPYC 9755).", "r²SCAN relaxation and single point of a guest at one site, in the DFT code, 5 runs (102 atoms): 1,093 to 2,594 s each on 16 vCPUs (AMD EPYC, AMD EPYC 9755, Intel Xeon 6975P-C).", "PBEsol search for the perfect crystal's volume, in the DFT code (1 atoms): 5 s on 8 vCPUs (AMD EPYC).", "PBEsol single points on r²SCAN's structures, in the DFT code, 3 runs (102 atoms): 647 to 1,106 s each on 16 vCPUs (Intel Xeon 6975P-C, Intel Xeon Platinum 8488C).", "RPBE search for the perfect crystal's volume, in the DFT code (1 atoms): 5 s on 8 vCPUs (AMD EPYC).", "RPBE single points on r²SCAN's structures, in the DFT code, 3 runs (102 atoms): 831 to 1,058 s each on 16 vCPUs (AMD EPYC 9755)."]}